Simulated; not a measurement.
{"title": "Diffusion of Ta through tetragonal W₂N, as an interstitial", "series": ["Guests in tetragonal W₂N, between the sites", "Ta in conducting nitrides, between the sites"], "method": "Plane-wave PAW DFT in our DFT code, in a neutral periodic cell of the ideal crystal, of fixed size, at 0 K, with no zero-point energy or spin–orbit coupling. The learned potential PET-MAD-S 1.6 proposed starting structures, and gives none of the values. r²SCAN relaxed them with quicker settings: a 2×2×2 k-mesh, a smearing of 0.2 eV, coarser grids, larger cores for a host's late metals, and plane waves that fade out around 390 eV. r²SCAN's energies are single points at those structures, on a 6×6×6 mesh (interpolated from a coarser one) with that cutoff at 510 eV and a search for lower electronic and magnetic states, and are extrapolated from a smearing of 0.1 eV to none. PBEsol, RPBE and optB86b-vdW gave single points on the coarse mesh, with spin only where r²SCAN has moments and with those structures stretched to each one's own lattice, and take r²SCAN's correction for the mesh. Tantalum has 13 valence electrons.", "search": "The potential found 37 forms and tried 150 paths between them. r²SCAN then made 34 relaxations, screened the saddles that could matter by single points, and made 26 climbing-image elastic bands, from bent starts. No saddle's vibrations were calculated. The search lets the guest push out a host atom that stays near, but adds no other defect to the ideal crystal. This is diffusion through the perfect lattice, while in a real film grain boundaries are often much faster.", "definitions": "The migration barrier is the highest saddle of the lowest path found on which the guest can travel without end, over the defect's lowest form. The highest saddle over the guest's own element is the solution energy plus the barrier. The guest comes from body-centred cubic Ta. A relaxation volume is by how much the defect would swell the crystal at a fixed shape (which the bulk modulus also assumes), and directions are on the conventional cell's three axes.", "known_errors": "Interstitials' barriers in compounds haven't been checked against measurements. In tests, a final mesh 1.6 times as dense moved 9 barriers by 0.01 eV on average (0.4% of their size, and 0.03 eV at most), and 21 vacancies' formation energies by 0.03 eV on average (1.4% of their size, and 0.13 eV at most). Cells of twice the size moved 14 barriers by 0.09 eV on average (3.0% of their size, and 0.39 eV at most), and 12 vacancies' formation energies by 0.07 eV on average (2.3% of their size, and 0.29 eV at most). VASP in our DFT code's place moved 7 barriers by 0.01 eV on average (0.3% of their size, and 0.02 eV at most), and 4 vacancies' formation energies by 0.01 eV on average (0.3% of their size, and 0.02 eV at most). The search can miss a lower path or form. Of 53 routes that a test searched again, twice as hard and with other potentials, 4 ended with a saddle or a resting form over 0.1 eV lower, and 2 with one that much higher, by up to 23% of the barrier. ", "doubts": ["Some of these results are doubtful; see the notes after them."], "host": {"name": "tetragonal W₂N", "structure": "β-Mo₂N type, which is rock salt with ordered vacancies on half the nitrogen sites", "space_group": "I4_1/amd (141)", "r²SCAN lattice constants, Å": [4.288, 4.288, 7.86], "r²SCAN bulk modulus, GPa": 364, "supercell": "96 sites, at least 11.63 Å from their images", "formation energy, eV per atom": {"r²SCAN": -0.11, "PBEsol": -0.22, "RPBE": 0.06, "optB86b-vdW": -0.2}, "r²SCAN mean Bader charges, e": {"W": 0.84, "N": -1.68}}, "values": {"migration barrier, eV": {"r²SCAN": 1.27, "PBEsol": 1.16, "RPBE": 1.2, "optB86b-vdW": 1.16}, "solution energy, eV": {"r²SCAN": 7.77, "PBEsol": 7.59, "RPBE": 7.09, "optB86b-vdW": 7.37}, "highest saddle over the guest's own element, eV": {"r²SCAN": 9.03, "PBEsol": 8.76, "RPBE": 8.3, "optB86b-vdW": 8.54}, "directions": "That barrier is for travel along [1 0 0] or any equivalent.", "migration barrier in all three dimensions, eV": {"r²SCAN": 1.79, "PBEsol": 1.73, "RPBE": 1.72, "optB86b-vdW": 1.69}, "with the guest never resting on a host atom's site": {"lowest such form over the lowest of all, eV": {"r²SCAN": 1.17, "PBEsol": 1.1, "RPBE": 1.12, "optB86b-vdW": 1.1}, "migration barrier from that form, eV": {"r²SCAN": 0.71, "PBEsol": 0.74, "RPBE": 0.8, "optB86b-vdW": 0.72}}, "agreement": "r²SCAN, PBEsol, RPBE and optB86b-vdW put the migration barrier from 1.16 to 1.27 eV, a spread of 9% of r²SCAN's value."}, "rates": {"about": "Each is log₁₀ of a rate in s⁻¹, as ν exp(−E/kT) with that functional's energy. ν is 2.2 THz, the frequency in a sine-shaped well of the limiting hop's r²SCAN height, length and mass. That leaves out the entropy and the number of equivalent hops, which can add two or more decades, and an error of 0.1 eV is 0.75 decades at 400 °C.", "one interstitial's passages over the highest saddle": {"100 °C": {"r²SCAN": -4.8, "PBEsol": -3.4, "RPBE": -3.9, "optB86b-vdW": -3.3}, "400 °C": {"r²SCAN": 2.8, "PBEsol": 3.6, "RPBE": 3.3, "optB86b-vdW": 3.6}, "800 °C": {"r²SCAN": 6.4, "PBEsol": 6.9, "RPBE": 6.7, "optB86b-vdW": 6.9}}}, "the lowest form, in r²SCAN": {"form": "The guest is on a site of W, 0.08 Å from its centre. Empty or shared site: W (2.9 Å from the guest). An atom of W (2.9 Å from the guest) lies off the sites, 2.1 Å from an atom of N. An atom of W (3.1 Å from the guest) lies off the sites, 2.03 Å from an atom of N.", "guest's nearest atoms' distances, Å": {"N": [2.13, 2.14, 2.21]}, "guest's Bader charge, e": 1.39, "guest's Bader volume, Å³": 12.5, "guest's moment, μB": 0.0, "relaxation volume, Å³": 29.0, "atoms around the guest (x y z from it, Å)": "N -0.02 -2.13 0.13; N 0.22 -0.07 -2.13; N 0.08 2.21 -0.06; W 2.19 0.01 1.75; W -2.21 0.02 1.78; W 2.21 -0.08 -1.87; W -2.67 0.63 -1.04; W -0.05 2.14 2.05; W -0.11 2.05 -2.14; W 2.14 2.15 -0.23; W 0.33 -2.31 -1.99; W -2.20 -2.14 -0.11; W -1.64 -0.82 -2.47; W 2.20 -2.15 -0.13; W -0.02 -2.17 2.19; W -1.95 2.55 0.13"}, "the highest saddle, in r²SCAN": {"on a hop in which": "an atom of W moves 2.03 Å and the guest moves 1.48 Å", "guest's nearest atoms' distances, Å": {"N": [2.11, 2.35], "W": [2.3, 2.39, 2.56, 2.69]}, "guest's Bader charge, e": 0.94, "guest's Bader volume, Å³": 12.6, "guest's moment, μB": 0.0, "relaxation volume, Å³": 28.6, "atoms around the guest (x y z from it, Å)": "N -1.88 0.58 -0.75; W 0.82 1.61 -1.43; N -1.56 -1.41 1.04; W 0.64 -1.89 1.31; W -1.99 0.71 1.43; W -1.89 -1.57 -1.11; N 2.69 0.72 -0.88; W 0.41 2.77 1.08; W 2.69 0.65 1.25; W 0.45 0.61 2.94; W 0.44 -1.45 -2.65; W 2.55 -1.45 -0.98; N 0.48 0.56 -3.17; N 2.67 -1.56 1.12; W -1.60 0.70 -2.87; W -1.71 2.80 -0.99; N -1.77 2.78 1.12"}, "path": {"about": "Energies here are r²SCAN's with the quicker settings, over form A, which is the lowest with the final ones. These hops can be repeated without end, and each round advances the guest by 2.14 Å along [1 0 0] on average.", "forms": {"A": {"energy, eV": 0.0, "form": "The guest is on a site of W, 0.08 Å from its centre. Empty or shared site: W (2.9 Å from the guest). An atom of W (2.9 Å from the guest) lies off the sites, 2.1 Å from an atom of N. An atom of W (3.1 Å from the guest) lies off the sites, 2.03 Å from an atom of N."}, "B": {"energy, eV": 0.14, "form": "The guest is on a site of W, 0.04 Å from its centre. Empty or shared site: W (3.0 Å from the guest). An atom of W (2.9 Å from the guest) lies off the sites, 2.25 Å from an atom of N. An atom of W (3.5 Å from the guest) lies off the sites, 2.03 Å from an atom of N."}, "C": {"energy, eV": 1.19, "form": "The guest lies off the sites, 1.46 Å from the nearest. Empty or shared sites: W (1.5 Å from the guest), W (1.5 Å from the guest). An atom of W (2.3 Å from the guest) lies off the sites, 2.01 Å from an atom of N. An atom of W (2.3 Å from the guest) lies off the sites, 2.01 Å from an atom of N."}, "D": {"energy, eV": 0.16, "form": "The guest is on a site of W, 0.06 Å from its centre. Empty or shared site: W (2.8 Å from the guest). An atom of W (2.8 Å from the guest) lies off the sites, 2.02 Å from an atom of N. An atom of W (2.8 Å from the guest) lies off the sites, 2.23 Å from an atom of N."}, "E": {"energy, eV": 0.07, "form": "The guest is on a site of W, 0.12 Å from its centre. Empty or shared site: W (2.8 Å from the guest). An atom of W (2.8 Å from the guest) lies off the sites, 2.02 Å from an atom of N. An atom of W (3.0 Å from the guest) lies off the sites, 2.11 Å from an atom of N."}, "F": {"energy, eV": 0.09, "form": "The guest is on a site of W, 0.06 Å from its centre. Empty or shared site: W (3.7 Å from the guest). An atom of W (2.9 Å from the guest) lies off the sites, 2.12 Å from an atom of N. An atom of W (4.4 Å from the guest) lies off the sites, 2.03 Å from an atom of N."}}, "hops": [{"from": "A", "to": "B", "in which": "an atom of W moves 1.5 Å", "top, eV": 0.46}, {"from": "B", "to": "C", "in which": "an atom of W moves 2.03 Å and the guest moves 1.48 Å", "top, eV": 1.26}, {"from": "C", "to": "B", "in which": "an atom of W moves 2.03 Å and the guest moves 1.48 Å", "top, eV": 1.26}, {"from": "B", "to": "A", "in which": "an atom of W moves 1.5 Å", "top, eV": 0.46}, {"from": "A", "to": "D", "in which": "an atom of W moves 1.41 Å", "top, eV": 0.57}, {"from": "D", "to": "E", "in which": "an atom of W moves 0.54 Å and an atom of W moves 0.45 Å", "top, eV": 0.19}, {"from": "E", "to": "F", "in which": "an atom of W moves 1.05 Å and an atom of W moves 0.87 Å", "top, eV": 0.43}, {"from": "F", "to": "F", "in which": "an atom of W moves 1.05 Å and an atom of W moves 0.96 Å", "top, eV": 0.99}, {"from": "F", "to": "E", "in which": "an atom of W moves 1.05 Å and an atom of W moves 0.87 Å", "top, eV": 0.43}, {"from": "E", "to": "D", "in which": "an atom of W moves 0.54 Å and an atom of W moves 0.45 Å", "top, eV": 0.19}, {"from": "D", "to": "A", "in which": "an atom of W moves 1.41 Å", "top, eV": 0.57}]}, "notes_on_the_results": {"doubts": ["In r²SCAN this ideal crystal would gain by forming vacancies at any chemical potentials, so a real one probably differs from it, and nothing is given for an equilibrium.", "The search stopped with hops still untried that might give a lower path."]}, "run_times": ["r²SCAN relaxation of the perfect supercell, in our DFT code (96 atoms): 58 s on 16 vCPUs (AMD EPYC).", "r²SCAN single points at the full cutoff, on the fine mesh with a search for lower electronic states, and on the coarse mesh, in our DFT code, 8 runs (96 to 97 atoms): 834 to 3,411 s each on 16 vCPUs (AMD EPYC, Intel Xeon).", "single points in PBEsol, RPBE, optB86b-vdW, in our DFT code, 2 runs (96 to 97 atoms): 110 to 2,237 s each on 8 vCPUs (AMD EPYC, Intel Xeon).", "relaxations of a reference crystal or molecule in each functional, in our DFT code, 8 runs (1 to 6 atoms): 5 to 37 s each on 8 vCPUs (AMD EPYC).", "a search for forms and paths with the learned potential PET-MAD-S 1.6, which only proposes structures, 2 runs (97 atoms): 3,079 to 3,417 s each on 8 vCPUs (AMD EPYC, Intel Xeon).", "a stretch of the search for the lowest path, which is many r²SCAN relaxations and elastic bands, in our DFT code, 8 runs (97 atoms): 5 to 4,095 s each on 16 vCPUs (AMD EPYC, Intel Xeon)."]}